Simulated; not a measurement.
{"series": "Rh2Si (space group Pnma) with any excess held in solution", "what_changes": "the composition", "about": "These values are gathered from the members' own records, and the series may have further members that aren't given here. A pair of members is compared in the methods that have both. The methods disagree on it if two put it in opposite orders, each by more than any stated margin, and it's otherwise too close to tell if one is within that margin. Signs are counted likewise. A percentage is null where the mean size is within the margin. Agreement between methods doesn't show that they're right.", "quantities": [{"quantity": "the activation energy for carrying Rh through the bulk, in the direction where it's least, in eV", "methods_and_checks": ["Plane-wave DFT, on the structures of each member's meta-GGA, which began from a learned potential's search. PBEsol and RPBE are single points. An activation energy is the slope of the net transport's Arrhenius plot at 300 °C, with dilute defects in equilibrium, and includes their formation. In a compound a tracer's can be lower. This method missed its lab check. The main method differed from the measured values of 12 energies of vacancies' formation and migration by 12% on average; 5 elements' activation energies of self-diffusion by 3% on average; 5 elements' diffusion coefficients at high temperatures by a factor of 6.9 on average (all too low); 7 tracers' activation energies in compounds by 27% on average (5 too high); and 4 tracers' diffusion coefficients in compounds by a factor of 110 on average (all too low). Those are in Al, Co, Cu, Mo, MoSi2, Ni2Si, Ni3Al, NiAl, TiAl and W, and we found no firm value for Ru, Rh or Ir. Only the compounds' tracers were outside our limits. Compounds were taken as exactly stoichiometric, though a slight excess of one element can move their energies by more than these misses."], "members": [{"member": "0.2 at.% more Si", "r²SCAN": 1.4, "PBEsol": 1.66, "RPBE": 1.26}, {"member": "stoichiometric", "note": "For the divacancy: The potential's search left paths untried or unsettled that might be lower.", "r²SCAN": 2.34, "PBEsol": 2.56, "RPBE": 2.17}, {"member": "0.2 at.% more Rh", "note": "For the Rh antisite with a vacancy: The potential's search left paths untried or unsettled that might be lower.", "r²SCAN": 2.81, "PBEsol": 3.07, "RPBE": 2.61}], "agreement": {"margin": 0.05, "all methods": {"on_each_member's_sign": {"agree": 3, "disagree": 0}, "on_each_pair's_order": {"agree": 3, "disagree": 0}}, "PBEsol against r²SCAN": {"on_each_member's_sign": {"agree": 3, "disagree": 0}, "on_each_pair's_order": {"agree": 3, "disagree": 0}, "mean_difference": 0.247, "mean_absolute_difference_as_percent_of_the_mean_size": 11.3, "mean_absolute_difference_in_changes_between_members_as_percent_of_their_mean_size": 2.8}, "RPBE against r²SCAN": {"on_each_member's_sign": {"agree": 3, "disagree": 0}, "on_each_pair's_order": {"agree": 3, "disagree": 0}, "mean_difference": -0.17, "mean_absolute_difference_as_percent_of_the_mean_size": 7.8, "mean_absolute_difference_in_changes_between_members_as_percent_of_their_mean_size": 4.3}}}, {"quantity": "the activation energy for carrying Si through the bulk, in the direction where it's least, in eV", "methods_and_checks": ["Plane-wave DFT, on the structures of each member's meta-GGA, which began from a learned potential's search. PBEsol and RPBE are single points. An activation energy is the slope of the net transport's Arrhenius plot at 300 °C, with dilute defects in equilibrium, and includes their formation. In a compound a tracer's can be lower. This method missed its lab check. The main method differed from the measured values of 12 energies of vacancies' formation and migration by 12% on average; 5 elements' activation energies of self-diffusion by 3% on average; 5 elements' diffusion coefficients at high temperatures by a factor of 6.9 on average (all too low); 7 tracers' activation energies in compounds by 27% on average (5 too high); and 4 tracers' diffusion coefficients in compounds by a factor of 110 on average (all too low). Those are in Al, Co, Cu, Mo, MoSi2, Ni2Si, Ni3Al, NiAl, TiAl and W, and we found no firm value for Ru, Rh or Ir. Only the compounds' tracers were outside our limits. Compounds were taken as exactly stoichiometric, though a slight excess of one element can move their energies by more than these misses."], "members": [{"member": "0.2 at.% more Si", "r²SCAN": 1.27, "PBEsol": 1.45, "RPBE": 1.2}, {"member": "stoichiometric", "note": "For the divacancy: The potential's search left paths untried or unsettled that might be lower.", "r²SCAN": 3.81, "PBEsol": 4.32, "RPBE": 3.56}, {"member": "0.2 at.% more Rh", "note": "For the Rh antisite with a vacancy: The potential's search left paths untried or unsettled that might be lower.", "r²SCAN": 2.97, "PBEsol": 3.2, "RPBE": 2.79}], "agreement": {"margin": 0.05, "all methods": {"on_each_member's_sign": {"agree": 3, "disagree": 0}, "on_each_pair's_order": {"agree": 3, "disagree": 0}}, "PBEsol against r²SCAN": {"on_each_member's_sign": {"agree": 3, "disagree": 0}, "on_each_pair's_order": {"agree": 3, "disagree": 0}, "mean_difference": 0.307, "mean_absolute_difference_as_percent_of_the_mean_size": 11.4, "mean_absolute_difference_in_changes_between_members_as_percent_of_their_mean_size": 13.0}, "RPBE against r²SCAN": {"on_each_member's_sign": {"agree": 3, "disagree": 0}, "on_each_pair's_order": {"agree": 3, "disagree": 0}, "mean_difference": -0.167, "mean_absolute_difference_as_percent_of_the_mean_size": 6.2, "mean_absolute_difference_in_changes_between_members_as_percent_of_their_mean_size": 7.1}}}, {"quantity": "the activation energy for carrying whole formula units through the bulk, in the direction where it's least, in eV", "methods_and_checks": ["Plane-wave DFT, on the structures of each member's meta-GGA, which began from a learned potential's search. PBEsol and RPBE are single points. An activation energy is the slope of the net transport's Arrhenius plot at 300 °C, with dilute defects in equilibrium, and includes their formation. In a compound a tracer's can be lower. This method missed its lab check. The main method differed from the measured values of 12 energies of vacancies' formation and migration by 12% on average; 5 elements' activation energies of self-diffusion by 3% on average; 5 elements' diffusion coefficients at high temperatures by a factor of 6.9 on average (all too low); 7 tracers' activation energies in compounds by 27% on average (5 too high); and 4 tracers' diffusion coefficients in compounds by a factor of 110 on average (all too low). Those are in Al, Co, Cu, Mo, MoSi2, Ni2Si, Ni3Al, NiAl, TiAl and W, and we found no firm value for Ru, Rh or Ir. Only the compounds' tracers were outside our limits. Compounds were taken as exactly stoichiometric, though a slight excess of one element can move their energies by more than these misses."], "members": [{"member": "0.2 at.% more Si", "r²SCAN": 1.28, "PBEsol": 1.52, "RPBE": 1.21}, {"member": "stoichiometric", "note": "For the divacancy: The potential's search left paths untried or unsettled that might be lower.", "r²SCAN": 3.81, "PBEsol": 4.32, "RPBE": 3.56}, {"member": "0.2 at.% more Rh", "note": "For the Rh antisite with a vacancy: The potential's search left paths untried or unsettled that might be lower.", "r²SCAN": 2.97, "PBEsol": 3.2, "RPBE": 2.79}], "agreement": {"margin": 0.05, "all methods": {"on_each_member's_sign": {"agree": 3, "disagree": 0}, "on_each_pair's_order": {"agree": 3, "disagree": 0}}, "PBEsol against r²SCAN": {"on_each_member's_sign": {"agree": 3, "disagree": 0}, "on_each_pair's_order": {"agree": 3, "disagree": 0}, "mean_difference": 0.327, "mean_absolute_difference_as_percent_of_the_mean_size": 12.2, "mean_absolute_difference_in_changes_between_members_as_percent_of_their_mean_size": 11.1}, "RPBE against r²SCAN": {"on_each_member's_sign": {"agree": 3, "disagree": 0}, "on_each_pair's_order": {"agree": 3, "disagree": 0}, "mean_difference": -0.167, "mean_absolute_difference_as_percent_of_the_mean_size": 6.2, "mean_absolute_difference_in_changes_between_members_as_percent_of_their_mean_size": 7.1}}}]}